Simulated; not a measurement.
{"series": "Adsorption of ZrCp(NMe2)3 on layered materials", "what_changes": "the material", "about": "These values are gathered from the members' own records, and the series may have further members that aren't given here. A pair of members is compared in the methods that have both. The methods disagree on it if two put it in opposite orders, each by more than any stated margin, and it's otherwise too close to tell if one is within that margin. Signs are counted likewise. A percentage is null where the mean size is within the margin. Agreement between methods doesn't show that they're right.", "quantities": [{"quantity": "adsorption energy, in eV", "methods_and_checks": ["Plane-wave PAW DFT, with one adsorbate in a periodic slab's cell. A learned potential proposed the poses, r²SCAN+rVV10 relaxed the best, and the other functionals took its lowest structure, which they relaxed again on metals and left as it was elsewhere, so another form may be lower in them. Each value is for the lowest structure found in which the adsorbate stays whole, counted from the clean slab and the free adsorbate, and is negative for binding. A member that reacted in every start, or in effect in its lowest structure, is missing. Reactions weren't searched for and no barrier was calculated, so a member with no remark on a lower product may be only metastable too. Members can also differ in their cell, as each one's coverage shows, and unlike surfaces in their slab's thickness and in how fully they're ended."], "members": [{"member": "a free sheet of graphene", "note": "0.8 per nm²; no bond to the surface; its class is unchecked against measurements", "r²SCAN+rVV10": -0.71, "rev-vdW-DF2": -0.66, "RPBE-D3": -0.68}, {"member": "a free monolayer of h-BN", "note": "0.7 per nm²; no bond to the surface; its class is unchecked against measurements", "r²SCAN+rVV10": -0.68, "rev-vdW-DF2": -0.63, "RPBE-D3": -0.66, "HSE06-D3": -0.74, "ωB97M-V": -0.83}, {"member": "a free monolayer of MoS₂", "note": "0.7 per nm²; no bond to the surface; its class is unchecked against measurements", "r²SCAN+rVV10": -0.76, "rev-vdW-DF2": -0.73, "RPBE-D3": -0.85, "HSE06-D3": -1.08, "ωB97M-V": -0.92}, {"member": "a free monolayer of WS₂", "note": "0.7 per nm²; no bond to the surface; its class is unchecked against measurements", "r²SCAN+rVV10": -0.75, "rev-vdW-DF2": -0.71, "RPBE-D3": -0.87, "HSE06-D3": -1.13, "ωB97M-V": -0.92}, {"member": "a free monolayer of WSe₂", "note": "0.7 per nm²; no bond to the surface; its class is unchecked against measurements", "r²SCAN+rVV10": -0.76, "rev-vdW-DF2": -0.68, "RPBE-D3": -0.9, "HSE06-D3": -1.17, "ωB97M-V": -0.93}], "agreement": {"margin": 0.05, "all methods": {"on_each_member's_sign": {"agree": 5, "disagree": 0}, "on_each_pair's_order": {"agree": 2, "disagree": 0, "too_close_to_tell": 8}}, "rev-vdW-DF2 against r²SCAN+rVV10": {"on_each_member's_sign": {"agree": 5, "disagree": 0}, "on_each_pair's_order": {"agree": 2, "disagree": 0, "too_close_to_tell": 8}, "mean_difference": 0.05, "mean_absolute_difference_as_percent_of_the_mean_size": 6.8, "mean_absolute_difference_in_changes_between_members_as_percent_of_their_mean_size": null}, "RPBE-D3 against r²SCAN+rVV10": {"on_each_member's_sign": {"agree": 5, "disagree": 0}, "on_each_pair's_order": {"agree": 3, "disagree": 0, "too_close_to_tell": 7}, "mean_difference": -0.06, "mean_absolute_difference_as_percent_of_the_mean_size": 10.9, "mean_absolute_difference_in_changes_between_members_as_percent_of_their_mean_size": null}, "HSE06-D3 against r²SCAN+rVV10": {"on_each_member's_sign": {"agree": 4, "disagree": 0}, "on_each_pair's_order": {"agree": 3, "disagree": 0, "too_close_to_tell": 3}, "mean_difference": -0.292, "mean_absolute_difference_as_percent_of_the_mean_size": 39.7, "mean_absolute_difference_in_changes_between_members_as_percent_of_their_mean_size": null}, "ωB97M-V against r²SCAN+rVV10": {"on_each_member's_sign": {"agree": 4, "disagree": 0}, "on_each_pair's_order": {"agree": 3, "disagree": 0, "too_close_to_tell": 3}, "mean_difference": -0.163, "mean_absolute_difference_as_percent_of_the_mean_size": 22.0, "mean_absolute_difference_in_changes_between_members_as_percent_of_their_mean_size": null}}}]}